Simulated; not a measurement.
{"material": "P4mm BaTiO₃(100) on C2/m BiS₂(10-1)", "family": "junctions of semiconductors and insulators", "design": {"substrate": "BiS2", "film": "BaTiO3", "fit": 1}, "method": "One abrupt interface between two stoichiometric slabs in vacuum, at 0 K, with the film strained to the substrate. Indices are on the axes of each space group's standard setting. Each crystal was relaxed beforehand in r²SCAN+rVV10 in VASP. The learned potential PET-MAD ranked its faces and endings, and with D3 chose the arrangement, and but for magnetic metals and some other magnets set the film's thinning and inner displacements and each slab's far face, which DFT holds as they are. r²SCAN+rVV10 in our DFT code (PAW, 480 eV, dipole correction) relaxed up to 6 Å on each side of the interface, and the same atoms of each slab alone, for up to three pairs of endings. The values are those of the pair with the highest work of separation less the cost of its two cuts, which is the potential's less what the bare slabs gain in DFT. Band edges are those of the unstrained bulk crystals in HSE06, plus any spin–orbit shift, lined up by the atoms' potentials in each slab's middle, and followed to the interface along any field there. The spin–orbit shifts of BiS₂ are HSE06's own, on that build. They're how far the whole zone's edges move, against the mean potential, when the coupling is turned on. The spin–orbit shifts of BaTiO₃ are from r²SCAN in VASP.", "check_against_measurements": {"summary": "The valence offsets were compared with published measurements on 103 pairs, whatever face was measured, and the conduction offsets on 40, many of them derived from measured gaps. They were 0.91 and 0.93 eV off (root mean square). Half of the valence offsets were within 0.38 eV, but 19 missed by over 1 eV, and the worst by 3.9 eV. Sorted afterwards, those with a face that is said to be made neutral by a partly filled plane, or with a warning of a field, did no better than predicting no change, and those with a gap of over 6 eV were about 1.2 eV off. The work and the dipole are unchecked. About a fifth of the library was added after this comparison: most of its magnets, ordered alloys and semimetals, every crystal of over 24 atoms, and those with Pr, Nd or a noble gas.", "properties": {"valence offset": {"bar": "missed, with a mean error in a change of 0.92 eV, against a bar of 0.35 and 1.76 for predicting no change", "least_change_taken_as_resolved": "0.95 eV"}, "conduction offset": {"bar": "missed, with a mean error in a change of 0.70 eV, against a bar of 0.35 and 1.42 for predicting no change", "least_change_taken_as_resolved": "0.95 eV"}}}, "known_limit": "Our DFT code often warns that a k-mesh, which is shifted off Γ, lacks the crystal's symmetry. For 107 bulk crystals with that warning, the HSE06 gaps were within 0.1 eV of VASP's. Its effect on the slabs is untested.", "warnings": ["Nothing tests how far the two crystals would react in time, or whether this interface could be grown. Other faces, endings or oxygen contents can give very different values."], "caution": "Some of these results are doubtful; see the notes after them.", "substrate": {"formula": "BiS2", "space_group": "C2/m", "lattice_lengths_A": [15.838, 4.023, 11.448], "face": "(10-1)", "cells_in_the_ending": 1, "outer_planes_before_relaxing": "Bi, S at 0.4 Å, S at 0.9 Å, BiS at 1.4 Å", "on_the_relaxed_bare_face": "each element's outermost atom lies at a depth of 0.0 Å for S and 1.3 Å for Bi", "hse06_gap_eV": 1.23, "r2scan_rvv10_gap_without_spin_orbit_coupling_eV": 1.36, "spin_orbit_coupling_included": true, "bare_ionisation_energy_eV": 6.23, "bare_electron_affinity_eV": 5.0}, "film": {"formula": "BaTiO3", "space_group": "P4mm", "lattice_lengths_A": [3.976, 3.976, 4.038], "face": "(100)", "cells_in_the_ending": 1, "outer_planes_before_relaxing": "TiO₂, BaO at 2.0 Å", "on_the_relaxed_bare_face": "each element's outermost atom lies at a depth of 0.0 Å for O, 0.1 Å for Ti and 1.9 Å for Ba", "note": "The lattice lengths are the unstrained crystal's, and the bare levels the strained film's.", "hse06_gap_eV": 3.28, "r2scan_rvv10_gap_without_spin_orbit_coupling_eV": 2.21, "spin_orbit_coupling_included": true, "bare_ionisation_energy_eV": 7.36, "bare_electron_affinity_eV": 4.07}, "fit": "3 cells of BaTiO₃(100) on 1 of BiS₂(10-1), with [010] along [010], in 51.2 Å² and 123 atoms; the film is strained by +5.0% and +1.2% in the plane and −1.7% along its normal", "values": {"valence_offset_eV": -1.81, "conduction_offset_eV": 0.24, "work_of_separation_J_per_m2": 0.9, "shortest_distance_across_A": 2.24, "interface_dipole_eV": -0.69, "alignment": "straddling (type I), with the lower conduction edge in BiS₂ and the higher valence edge in BiS₂"}, "standard_errors": {}, "definitions": {"valence_offset_eV": "The film's valence edge less the substrate's.", "conduction_offset_eV": "The film's conduction edge less the substrate's.", "work_of_separation_J_per_m2": "The energy to part the interface into two relaxed slabs, with the film still strained.", "shortest_distance_across_A": "The shortest distance between an atom of the substrate and one of the film.", "interface_dipole_eV": "How far joining raises the film's levels against the substrate's, from where a common vacuum level puts them."}, "search": ["the learned potential PET-MAD, with D3's dispersion, relaxed 32 placings of 2 pairs of endings, and has a work of separation of 0.92 J/m² for this one", "BiS₂ ends, before relaxing and in one cell of its face, in Bi, S at 0.4 Å, S at 0.9 Å, BiS at 1.4 Å", "BaTiO₃ ends, before relaxing and in one cell of its face, in TiO₂, BaO at 2.0 Å"], "other_endings": ["in the same DFT with BaTiO₃ ending in BaO, TiO₂ at 2.0 Å, which ranks 0.26 J/m² behind: valence offset −0.74 eV, conduction offset +1.32 eV, dipole −2.92 eV and work of separation 0.63 J/m², with a bare ionisation energy of 4.05 eV for BaTiO₃ and O–Bi nearest across (its joined cell's furthest atom, of S, moved 0.97 Å; less sure, for a field in a slab and a rearranged bare slab)"], "bonding": "shortest distance across 2.24 Å (O–Bi, the film's atom first); contacts within 1.17 times their covalent radii and 0.7 Å of both atoms' shortest: O–Bi 2.0 per nm² at 2.24 Å, Ti–S 3.9 per nm² at 2.45–2.58 Å", "structure": {"cell_A": [[4.023, 0.0, 0.0], [0.0, 12.718, 0.0], [0.0, 0.0, 56.0]], "symbols": "Bi S S Bi S S S S Bi S S Bi Bi S S Bi S S S S Bi S S Bi Bi S S Bi S S S S Bi S S Bi Bi S S Bi S S S S Bi S S Bi Ba O Ti O O Ba O Ti O O Ba O Ti O O Ba O Ti O O Ba O Ti O O Ba O Ti O O Ba O Ti O O Ba O Ti O O Ba O Ti O O Ba O Ti O O Ba O Ti O O Ba O Ti O O Ba O Ti O O Ba O Ti O O Ba O Ti O O", "substrate_atoms": 48, "positions_from_the_learned_potential_A": [[0.01, 1.28, 7.6], [4.0, 5.04, 7.42], [4.01, 11.67, 8.17], [1.98, 6.07, 8.8], [4.02, 8.27, 8.79], [2.02, 1.57, 9.4], [2.01, 3.39, 10.31], [0.0, 9.08, 10.69], [2.01, 11.15, 10.76], [0.0, 5.84, 11.35], [0.0, 0.15, 11.83], [4.02, 3.4, 12.35], [2.01, 7.02, 12.92], [2.01, 10.31, 13.32], [2.01, 4.58, 13.86], [0.0, 11.96, 14.28], [2.01, 1.34, 14.42], [-0.0, 7.09, 14.94], [-0.0, 8.92, 15.87], [2.01, 1.96, 16.4], [4.02, 4.05, 16.53], [2.01, 11.44, 16.95], [2.01, 5.71, 17.5], [2.01, 9.0, 17.89], [-0.0, 12.55, 18.59], [0.0, 3.12, 18.98], [0.0, 10.11, 19.53], [2.01, 4.78, 19.95], [0.0, 6.88, 20.08], [2.01, 12.63, 20.6], [2.01, 1.74, 21.53], [4.02, 7.49, 22.06], [2.01, 9.59, 22.19], [4.02, 4.25, 22.61], [4.02, 11.25, 23.16], [-0.0, 1.81, 23.55], [1.98, 5.43, 24.37], [2.0, 8.69, 24.61], [2.01, 2.89, 25.19], [0.0, 10.38, 25.63], [2.01, 12.42, 26.07], [0.01, 5.5, 26.21], [2.56, 7.82, 27.51], [2.02, 0.67, 27.92], [0.08, 2.89, 27.38], [1.66, 9.33, 28.69], [2.04, 4.22, 28.67], [0.72, 6.74, 29.0], [0.19, 6.31, 48.51], [2.14, 4.43, 48.58], [2.22, 4.17, 46.72], [2.17, 2.33, 46.72], [0.12, 4.34, 46.69], [0.19, 6.36, 44.7], [2.14, 4.4, 44.72], [2.25, 4.16, 42.78], [2.17, 2.36, 42.78], [0.11, 4.36, 42.78], [0.19, 6.36, 40.82], [2.14, 4.4, 40.83], [2.25, 4.16, 38.87], [2.17, 2.36, 38.87], [0.11, 4.36, 38.87], [0.19, 6.36, 36.91], [2.14, 4.4, 36.92], [2.26, 4.19, 34.95], [2.17, 2.37, 34.97], [0.09, 4.37, 34.94], [0.18, 6.38, 32.84], [2.11, 4.37, 32.97], [2.29, 3.9, 31.1], [2.18, 2.14, 31.15], [0.06, 4.26, 31.07], [0.19, 2.07, 48.51], [2.14, 0.19, 48.58], [2.22, 12.65, 46.72], [2.17, 10.8, 46.72], [0.12, 0.1, 46.69], [0.19, 2.12, 44.7], [2.14, 0.16, 44.72], [2.25, 12.64, 42.78], [2.17, 10.84, 42.78], [0.11, 0.12, 42.78], [0.19, 2.12, 40.82], [2.14, 0.16, 40.83], [2.25, 12.64, 38.87], [2.17, 10.84, 38.87], [0.11, 0.12, 38.87], [0.19, 2.12, 36.91], [2.14, 0.16, 36.92], [2.26, 12.65, 35.02], [2.18, 10.86, 35.01], [0.11, 0.12, 34.99], [0.21, 2.08, 33.02], [2.15, 0.12, 33.05], [2.31, 12.65, 31.17], [2.15, 10.83, 31.19], [0.06, 0.08, 31.08], [0.19, 10.55, 48.51], [2.14, 8.67, 48.58], [2.22, 8.41, 46.72], [2.17, 6.57, 46.72], [0.12, 8.58, 46.69], [0.19, 10.6, 44.7], [2.14, 8.64, 44.72], [2.25, 8.4, 42.78], [2.17, 6.6, 42.78], [0.11, 8.6, 42.78], [0.19, 10.6, 40.82], [2.14, 8.64, 40.83], [2.25, 8.4, 38.87], [2.17, 6.6, 38.87], [0.11, 8.6, 38.87], [0.19, 10.6, 36.91], [2.14, 8.64, 36.92], [2.26, 8.37, 34.97], [2.16, 6.57, 34.93], [0.09, 8.57, 34.97], [0.21, 10.67, 33.05], [2.11, 8.66, 33.04], [2.31, 8.78, 31.14], [2.1, 6.91, 30.78], [0.05, 8.75, 31.15]], "relaxed_positions_A": [[0.01, 1.28, 7.6], [4.0, 5.04, 7.42], [4.01, 11.67, 8.17], [1.98, 6.07, 8.8], [4.02, 8.27, 8.79], [2.02, 1.57, 9.4], [2.01, 3.39, 10.31], [0.0, 9.08, 10.69], [2.01, 11.15, 10.76], [0.0, 5.84, 11.35], [0.0, 0.15, 11.83], [4.02, 3.4, 12.35], [2.01, 7.02, 12.92], [2.01, 10.31, 13.32], [2.01, 4.58, 13.86], [0.0, 11.96, 14.28], [2.01, 1.34, 14.42], [0.0, 7.09, 14.94], [0.0, 8.92, 15.87], [2.01, 1.96, 16.4], [4.02, 4.05, 16.53], [2.01, 11.44, 16.95], [2.01, 5.71, 17.5], [2.01, 9.0, 17.89], [0.0, 12.55, 18.59], [0.0, 3.12, 18.98], [0.0, 10.11, 19.53], [2.01, 4.78, 19.95], [0.0, 6.88, 20.08], [2.01, 12.63, 20.6], [2.01, 1.74, 21.53], [4.02, 7.49, 22.06], [2.01, 9.59, 22.19], [4.02, 4.25, 22.61], [4.02, 11.25, 23.16], [0.0, 1.81, 23.55], [1.99, 5.44, 24.34], [1.99, 8.7, 24.62], [2.02, 2.92, 25.18], [0.0, 10.38, 25.65], [2.0, 12.44, 26.04], [0.01, 5.51, 26.19], [2.56, 7.86, 27.54], [2.02, 0.67, 27.9], [0.11, 2.9, 27.36], [1.67, 9.38, 28.7], [2.07, 4.22, 28.68], [0.75, 6.73, 29.0], [0.18, 6.31, 48.52], [2.13, 4.44, 48.58], [2.22, 4.17, 46.72], [2.17, 2.33, 46.72], [0.12, 4.35, 46.7], [0.18, 6.36, 44.71], [2.13, 4.41, 44.72], [2.24, 4.17, 42.78], [2.17, 2.37, 42.78], [0.1, 4.36, 42.78], [0.18, 6.36, 40.83], [2.13, 4.4, 40.83], [2.24, 4.17, 38.87], [2.17, 2.37, 38.87], [0.1, 4.36, 38.88], [0.18, 6.36, 36.92], [2.13, 4.4, 36.92], [2.26, 4.2, 34.95], [2.17, 2.37, 34.97], [0.09, 4.38, 34.94], [0.17, 6.4, 32.84], [2.1, 4.38, 32.97], [2.28, 3.9, 31.11], [2.18, 2.14, 31.16], [0.06, 4.26, 31.07], [0.18, 2.07, 48.52], [2.13, 0.2, 48.58], [2.22, 12.65, 46.72], [2.17, 10.81, 46.72], [0.12, 0.11, 46.7], [0.18, 2.12, 44.71], [2.13, 0.17, 44.72], [2.24, 12.65, 42.78], [2.17, 10.85, 42.78], [0.1, 0.13, 42.78], [0.18, 2.13, 40.83], [2.13, 0.16, 40.83], [2.24, 12.65, 38.87], [2.17, 10.85, 38.87], [0.1, 0.13, 38.88], [0.18, 2.13, 36.92], [2.13, 0.16, 36.92], [2.25, 12.65, 35.02], [2.18, 10.86, 35.01], [0.11, 0.13, 34.99], [0.2, 2.1, 33.03], [2.15, 0.13, 33.05], [2.31, 12.66, 31.18], [2.14, 10.84, 31.21], [0.06, 0.09, 31.09], [0.18, 10.55, 48.52], [2.13, 8.68, 48.58], [2.22, 8.41, 46.72], [2.17, 6.57, 46.72], [0.12, 8.59, 46.7], [0.18, 10.6, 44.71], [2.13, 8.65, 44.72], [2.24, 8.41, 42.78], [2.17, 6.61, 42.78], [0.1, 8.6, 42.78], [0.18, 10.6, 40.83], [2.13, 8.64, 40.83], [2.24, 8.41, 38.87], [2.17, 6.61, 38.87], [0.1, 8.6, 38.88], [0.18, 10.6, 36.92], [2.13, 8.64, 36.92], [2.25, 8.37, 34.97], [2.16, 6.56, 34.93], [0.09, 8.57, 34.98], [0.2, 10.67, 33.06], [2.1, 8.66, 33.05], [2.3, 8.79, 31.13], [2.09, 6.91, 30.78], [0.04, 8.74, 31.16]], "largest_force_eV_per_A": 0.073}, "notes_on_the_results": {"warnings": ["In the slab of BaTiO₃, the elements' potentials have shifted from the bulk's by amounts that differ by 0.63 eV, and their mean places its edges.", "The joined cell has rearranged, moving an atom of S in BiS₂ by 1.6 Å, and another search could end elsewhere.", "Alone, the slab of BiS₂ has rearranged, moving an atom of S by 2.6 Å. Its bare levels are that slab's, and the work is measured against it.", "The comparison with measurements had no search of the whole zone, and took every spin–orbit shift from r²SCAN, so it doesn't test how the edges of BiS₂ are found here."]}, "run_times": ["structure search with the learned potential PET-MAD and D3 (123 atoms): 314 s on 16 vCPUs (AMD EPYC).", "r²SCAN+rVV10 potentials and edges of a bulk crystal in our DFT code, 2 runs (5 to 12 atoms): 7 to 11 s each on 16 vCPUs (Intel Xeon).", "HSE06 band edges of a bulk crystal in our DFT code, 2 runs (5 to 12 atoms): 14 s each on 16 vCPUs (AMD EPYC, Intel Xeon).", "r²SCAN+rVV10 relaxation of a slab in our DFT code, 5 runs (48 to 123 atoms): 52 to 637 s each on 16 vCPUs (AMD EPYC).", "r²SCAN+rVV10 single point of a slab in our DFT code, 5 runs (48 to 123 atoms): 22 to 195 s each on 16 vCPUs (AMD EPYC).", "HSE06 band edges of BiS₂, at listed points and over the zone, in our DFT code (12 atoms): 21 s on 16 vCPUs (AMD EPYC).", "HSE06 band edges of BiS₂ over the zone, without and with spin–orbit coupling, each started from r²SCAN, in our DFT code (12 atoms): 259 s on 16 vCPUs (Intel Xeon).", "HSE06 band edges of BaTiO₃, at listed points and over the zone, in our DFT code (5 atoms): 11 s on 16 vCPUs (AMD EPYC)."]}